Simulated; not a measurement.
{"material": "I4₁/amd YVO₄(100) on R-3m GaGeTe(0001)", "family": "junctions of semiconductors and insulators", "design": {"substrate": "GaGeTe", "film": "YVO4", "fit": 1}, "method": "One abrupt interface between two stoichiometric slabs in vacuum, at 0 K, with the film strained to the substrate. Indices are on the axes of each space group's standard setting. Each crystal was relaxed beforehand in r²SCAN+rVV10 in VASP. The learned potential PET-MAD ranked its faces and endings, and with D3 chose the arrangement, and but for magnetic metals and some other magnets set the film's thinning and inner displacements and each slab's far face, which DFT holds as they are. r²SCAN+rVV10 in our DFT code (PAW, 480 eV, dipole correction) relaxed up to 6 Å on each side of the interface, and the same atoms of each slab alone, for up to three pairs of endings. The values are those of the pair with the highest work of separation less the cost of its two cuts, which is the potential's less what the bare slabs gain in DFT. Band edges are those of the unstrained bulk crystals in HSE06, plus any spin–orbit shift from r²SCAN in VASP, lined up by the atoms' potentials in each slab's middle, and followed to the interface along any field there.", "check_against_measurements": {"summary": "The valence offsets were compared with published measurements on 103 pairs, whatever face was measured, and the conduction offsets on 40, many of them derived from measured gaps. They were 0.91 and 0.93 eV off (root mean square). Half of the valence offsets were within 0.38 eV, but 19 missed by over 1 eV, and the worst by 3.9 eV. Sorted afterwards, those with a face that is said to be made neutral by a partly filled plane, or with a warning of a field, did no better than predicting no change, and those with a gap of over 6 eV were about 1.2 eV off. The work and the dipole are unchecked. About a fifth of the library was added after this comparison: most of its magnets, ordered alloys and semimetals, every crystal of over 24 atoms, and those with Pr, Nd or a noble gas.", "properties": {"valence offset": {"bar": "missed, with a mean error in a change of 0.92 eV, against a bar of 0.35 and 1.76 for predicting no change", "least_change_taken_as_resolved": "0.95 eV"}, "conduction offset": {"bar": "missed, with a mean error in a change of 0.70 eV, against a bar of 0.35 and 1.42 for predicting no change", "least_change_taken_as_resolved": "0.95 eV"}}}, "known_limit": "Our DFT code often warns that a k-mesh, which is shifted off Γ, lacks the crystal's symmetry. For 107 bulk crystals with that warning, the HSE06 gaps were within 0.1 eV of VASP's. Its effect on the slabs is untested.", "warnings": ["Spin–orbit coupling may close or invert GaGeTe's gap, which these edges don't allow for, so they may be out by a few tenths of an eV.", "Nothing tests how far the two crystals would react in time, or whether this interface could be grown. Other faces, endings or oxygen contents can give very different values."], "caution": "Some of these results are doubtful; see the notes after them.", "substrate": {"formula": "GaGeTe", "space_group": "R-3m", "lattice_lengths_A": [4.054, 4.054, 35.182], "face": "(0001)", "cells_in_the_ending": 1, "outer_planes_before_relaxing": "Te, Ga at 1.3 Å", "on_the_relaxed_bare_face": "each element's outermost atom lies at a depth of 0.0 Å for Te, 1.3 Å for Ga and 3.7 Å for Ge", "hse06_gap_eV": 0.8, "r2scan_rvv10_gap_without_spin_orbit_coupling_eV": 0.51, "spin_orbit_coupling_included": true, "bare_ionisation_energy_eV": 4.63, "bare_electron_affinity_eV": 3.82}, "film": {"formula": "YVO4", "space_group": "I4_1/amd", "lattice_lengths_A": [7.104, 7.104, 6.284], "face": "(100)", "cells_in_the_ending": 1, "outer_planes_before_relaxing": "O₂, Y₂V₂O₄ at 1.3 Å, O₂ at 2.6 Å", "on_the_relaxed_bare_face": "each element's outermost atom lies at a depth of 0.0 Å for O, 1.2 Å for V and 1.4 Å for Y", "note": "The lattice lengths are the unstrained crystal's, and the bare levels the strained film's.", "hse06_gap_eV": 4.45, "r2scan_rvv10_gap_without_spin_orbit_coupling_eV": 3.3, "spin_orbit_coupling_included": true, "bare_ionisation_energy_eV": 8.77, "bare_electron_affinity_eV": 4.31}, "fit": "2 cells of YVO₄(100) on 6 of GaGeTe(0001), with [010] along [10-10], in 85.4 Å² and 216 atoms; the film is strained by −1.2% and −3.2% in the plane and +1.5% along its normal", "values": {"valence_offset_eV": -4.11, "conduction_offset_eV": -0.46, "work_of_separation_J_per_m2": 0.29, "shortest_distance_across_A": 3.21, "interface_dipole_eV": 0.03, "alignment": "staggered (type II), with the lower conduction edge in YVO₄ and the higher valence edge in GaGeTe"}, "standard_errors": {"valence_offset_eV": 0.2, "conduction_offset_eV": 0.2, "interface_dipole_eV": 0.2}, "definitions": {"valence_offset_eV": "The film's valence edge less the substrate's.", "conduction_offset_eV": "The film's conduction edge less the substrate's.", "work_of_separation_J_per_m2": "The energy to part the interface into two relaxed slabs, with the film still strained.", "shortest_distance_across_A": "The shortest distance between an atom of the substrate and one of the film.", "interface_dipole_eV": "How far joining raises the film's levels against the substrate's, from where a common vacuum level puts them.", "standard_errors": "Rough allowances for tied endings, a field in a slab, charge in r²SCAN's bands or a semimetal's gap on the k-mesh. They aren't statistical, and leave out the method's own error."}, "search": ["the learned potential PET-MAD, with D3's dispersion, relaxed 32 placings, and has a work of separation of 0.35 J/m² for this one", "GaGeTe ends, before relaxing and in one cell of its face, in Te, Ga at 1.3 Å", "YVO₄ ends, before relaxing and in one cell of its face, in O₂, Y₂V₂O₄ at 1.3 Å, O₂ at 2.6 Å"], "other_endings": [], "bonding": "shortest distance across 3.21 Å (O–Te, the film's atom first); contacts within 1.17 times their covalent radii and 0.7 Å of both atoms' shortest: none", "structure": {"cell_A": [[0.0, 7.022, 0.0], [-12.162, 0.0, 0.0], [0.0, 0.0, 56.0]], "symbols": "Te Ga Ge Ge Ga Te Te Ga Ge Ge Ga Te Te Ga Ge Ge Ga Te Te Ga Ge Ge Ga Te Te Ga Ge Ge Ga Te Te Ga Ge Ge Ga Te Te Ga Ge Ge Ga Te Te Ga Ge Ge Ga Te Te Ga Ge Ge Ga Te Te Ga Ge Ge Ga Te Te Ga Ge Ge Ga Te Te Ga Ge Ge Ga Te O O Y Y V V O O O O O O O O Y Y V V O O O O O O O O Y Y V V O O O O O O O O Y Y V V O O O O O O O O Y Y V V O O O O O O O O Y Y V V O O O O O O O O Y Y V V O O O O O O O O Y Y V V O O O O O O O O Y Y V V O O O O O O O O Y Y V V O O O O O O O O Y Y V V O O O O O O O O Y Y V V O O O O O O", "substrate_atoms": 72, "positions_from_the_learned_potential_A": [[-8.1, 0.0, 6.51], [-6.07, 1.17, 7.77], [-6.08, 1.17, 10.19], [-8.11, 2.34, 11.0], [-8.11, 2.34, 13.43], [-6.08, 3.51, 14.69], [-8.11, 2.34, 18.25], [-10.13, 3.51, 19.51], [-6.08, 3.51, 21.94], [-6.08, 1.17, 22.74], [-6.08, 1.16, 25.18], [-8.1, 2.33, 26.42], [-10.13, 3.51, 6.51], [-8.1, 4.68, 7.77], [-8.11, 4.68, 10.19], [-10.13, 5.85, 11.0], [-10.13, 5.85, 13.43], [-8.11, 7.02, 14.69], [-10.13, 5.85, 18.25], [-12.16, 7.02, 19.51], [-8.11, 7.02, 21.94], [-8.11, 4.68, 22.75], [-8.12, 4.67, 25.18], [-10.14, 5.85, 26.39], [-4.05, 0.0, 6.51], [-2.02, 1.17, 7.77], [-2.03, 1.17, 10.19], [-4.05, 2.34, 11.0], [-4.05, 2.34, 13.43], [-2.03, 3.51, 14.69], [-4.05, 2.34, 18.25], [-6.08, 3.51, 19.51], [-2.03, 3.51, 21.94], [-2.03, 1.17, 22.74], [-2.03, 1.18, 25.17], [-4.06, 2.34, 26.39], [-6.07, 3.51, 6.51], [-4.05, 4.68, 7.77], [-4.05, 4.68, 10.19], [-6.08, 5.85, 11.0], [-6.08, 5.85, 13.43], [-4.05, 7.02, 14.69], [-6.08, 5.85, 18.25], [-8.11, 7.02, 19.51], [-4.05, 7.02, 21.94], [-4.06, 4.69, 22.76], [-4.06, 4.67, 25.19], [-6.09, 5.84, 26.42], [-12.15, 0.0, 6.51], [-10.13, 1.17, 7.77], [-10.13, 1.17, 10.19], [-12.16, 2.34, 11.0], [-0.0, 2.34, 13.43], [-10.13, 3.51, 14.69], [-12.16, 2.34, 18.25], [-2.03, 3.51, 19.51], [-10.13, 3.51, 21.94], [-10.14, 1.18, 22.75], [-10.14, 1.16, 25.19], [-0.01, 2.36, 26.41], [-2.02, 3.51, 6.51], [-12.16, 4.68, 7.77], [-12.16, 4.68, 10.19], [-2.03, 5.85, 11.0], [-2.03, 5.85, 13.43], [-0.0, 7.02, 14.69], [-2.03, 5.85, 18.25], [-4.05, 7.02, 19.51], [-0.0, 7.02, 21.94], [-0.0, 4.68, 22.74], [-0.01, 4.7, 25.17], [-2.03, 5.86, 26.42], [-0.59, 0.59, 49.49], [-1.45, 4.09, 49.49], [-9.38, 4.09, 48.13], [-10.91, 0.58, 48.13], [-7.82, 0.58, 48.29], [-0.31, 4.1, 48.3], [-8.95, 6.31, 48.35], [-11.34, 5.39, 48.35], [-8.95, 1.88, 48.34], [-11.34, 2.8, 48.34], [-1.3, 4.1, 46.89], [-0.74, 0.58, 46.89], [-9.83, 4.1, 45.93], [-10.47, 0.58, 45.93], [-0.29, 0.59, 44.63], [-7.84, 4.1, 44.63], [-10.89, 4.1, 44.6], [-9.4, 0.59, 44.6], [-11.96, 2.79, 44.6], [-8.33, 1.89, 44.61], [-11.96, 5.4, 44.6], [-8.33, 6.3, 44.6], [-10.44, 0.59, 43.27], [-9.85, 4.09, 43.27], [-0.73, 0.59, 42.35], [-1.32, 4.1, 42.35], [-9.4, 4.1, 41.01], [-10.89, 0.59, 41.01], [-7.85, 0.59, 41.01], [-0.29, 4.1, 41.01], [-8.91, 6.29, 41.01], [-11.38, 5.42, 41.01], [-8.91, 1.91, 41.01], [-11.39, 2.78, 41.01], [-1.32, 4.1, 39.67], [-0.73, 0.58, 39.67], [-9.86, 4.1, 38.75], [-10.44, 0.58, 38.75], [-0.28, 0.59, 37.41], [-7.85, 4.1, 37.41], [-10.89, 4.1, 37.4], [-9.41, 0.59, 37.41], [-11.95, 2.78, 37.41], [-8.34, 1.91, 37.41], [-11.95, 5.42, 37.4], [-8.35, 6.29, 37.4], [-10.44, 0.59, 36.06], [-9.85, 4.09, 36.06], [-0.73, 0.59, 35.15], [-1.32, 4.1, 35.14], [-9.41, 4.09, 33.82], [-10.88, 0.59, 33.82], [-7.85, 0.58, 33.81], [-0.28, 4.1, 33.82], [-8.92, 6.29, 33.83], [-11.37, 5.41, 33.83], [-8.93, 1.89, 33.78], [-11.37, 2.79, 33.78], [-1.36, 4.13, 32.49], [-0.69, 0.61, 32.49], [-9.88, 4.25, 31.52], [-10.41, 0.42, 31.52], [-0.26, 0.55, 30.31], [-7.87, 4.12, 30.31], [-10.87, 4.09, 30.14], [-9.42, 0.58, 30.14], [-11.98, 2.78, 30.27], [-8.31, 1.89, 30.26], [-12.01, 5.36, 29.89], [-8.28, 6.33, 29.89], [-10.57, 0.72, 28.94], [-9.73, 3.95, 28.93], [-6.67, 0.59, 49.49], [-7.54, 4.09, 49.49], [-3.3, 4.09, 48.13], [-4.83, 0.58, 48.13], [-1.74, 0.58, 48.29], [-6.39, 4.1, 48.3], [-2.87, 6.31, 48.35], [-5.26, 5.39, 48.35], [-2.87, 1.88, 48.34], [-5.26, 2.8, 48.34], [-7.38, 4.1, 46.89], [-6.82, 0.58, 46.89], [-3.75, 4.1, 45.93], [-4.39, 0.58, 45.93], [-6.37, 0.59, 44.63], [-1.76, 4.1, 44.63], [-4.81, 4.1, 44.6], [-3.32, 0.59, 44.6], [-5.88, 2.79, 44.6], [-2.25, 1.89, 44.61], [-5.88, 5.4, 44.6], [-2.25, 6.3, 44.6], [-4.36, 0.59, 43.27], [-3.77, 4.09, 43.27], [-6.82, 0.59, 42.35], [-7.4, 4.1, 42.35], [-3.32, 4.1, 41.01], [-4.81, 0.59, 41.01], [-1.76, 0.59, 41.01], [-6.37, 4.1, 41.01], [-2.83, 6.29, 41.01], [-5.3, 5.42, 41.01], [-2.83, 1.91, 41.01], [-5.31, 2.78, 41.01], [-7.4, 4.1, 39.67], [-6.81, 0.58, 39.67], [-3.77, 4.1, 38.75], [-4.36, 0.58, 38.75], [-6.36, 0.59, 37.41], [-1.77, 4.1, 37.41], [-4.8, 4.1, 37.4], [-3.33, 0.59, 37.41], [-5.87, 2.78, 37.41], [-2.26, 1.91, 37.41], [-5.87, 5.42, 37.4], [-2.27, 6.29, 37.4], [-4.36, 0.59, 36.06], [-3.77, 4.09, 36.06], [-6.82, 0.59, 35.15], [-7.4, 4.1, 35.14], [-3.33, 4.1, 33.82], [-4.8, 0.59, 33.82], [-1.77, 0.59, 33.82], [-6.36, 4.09, 33.81], [-2.84, 6.31, 33.78], [-5.29, 5.4, 33.78], [-2.84, 1.9, 33.82], [-5.29, 2.78, 33.83], [-7.44, 4.06, 32.49], [-6.77, 0.56, 32.49], [-3.8, 3.93, 31.52], [-4.33, 0.74, 31.52], [-6.34, 0.61, 30.31], [-1.79, 4.06, 30.31], [-4.79, 4.09, 30.14], [-3.34, 0.58, 30.14], [-5.93, 2.82, 29.89], [-2.19, 1.85, 29.89], [-5.9, 5.4, 30.27], [-2.23, 6.29, 30.27], [-4.48, 0.44, 28.93], [-3.65, 4.23, 28.94]], "relaxed_positions_A": [[-8.1, 0.0, 6.51], [-6.07, 1.17, 7.77], [-6.08, 1.17, 10.19], [-8.11, 2.34, 11.0], [-8.11, 2.34, 13.43], [-6.08, 3.51, 14.69], [-8.11, 2.34, 18.25], [-10.13, 3.51, 19.51], [-6.08, 3.51, 21.94], [-6.08, 1.16, 22.73], [-6.08, 1.17, 25.15], [-8.09, 2.33, 26.42], [-10.13, 3.51, 6.51], [-8.1, 4.68, 7.77], [-8.11, 4.68, 10.19], [-10.13, 5.85, 11.0], [-10.13, 5.85, 13.43], [-8.11, 7.02, 14.69], [-10.13, 5.85, 18.25], [-12.16, 7.02, 19.51], [-8.11, 7.02, 21.94], [-8.11, 4.67, 22.73], [-8.12, 4.68, 25.15], [-10.14, 5.84, 26.39], [-4.05, 0.0, 6.51], [-2.02, 1.17, 7.77], [-2.03, 1.17, 10.19], [-4.05, 2.34, 11.0], [-4.05, 2.34, 13.43], [-2.03, 3.51, 14.69], [-4.05, 2.34, 18.25], [-6.08, 3.51, 19.51], [-2.03, 3.51, 21.94], [-2.03, 1.16, 22.72], [-2.03, 1.18, 25.14], [-4.06, 2.33, 26.39], [-6.07, 3.51, 6.51], [-4.05, 4.68, 7.77], [-4.05, 4.68, 10.19], [-6.08, 5.85, 11.0], [-6.08, 5.85, 13.43], [-4.05, 7.02, 14.69], [-6.08, 5.85, 18.25], [-8.11, 7.02, 19.51], [-4.05, 7.02, 21.94], [-4.05, 4.68, 22.74], [-4.05, 4.67, 25.18], [-6.1, 5.84, 26.42], [-12.15, 0.0, 6.51], [-10.13, 1.17, 7.77], [-10.13, 1.17, 10.19], [-12.16, 2.34, 11.0], [0.0, 2.34, 13.43], [-10.13, 3.51, 14.69], [-12.16, 2.34, 18.25], [-2.03, 3.51, 19.51], [-10.13, 3.51, 21.94], [-10.14, 1.17, 22.74], [-10.14, 1.16, 25.18], [-0.02, 2.35, 26.42], [-2.02, 3.51, 6.51], [-12.16, 4.68, 7.77], [-12.16, 4.68, 10.19], [-2.03, 5.85, 11.0], [-2.03, 5.85, 13.43], [0.0, 7.02, 14.69], [-2.03, 5.85, 18.25], [-4.05, 7.02, 19.51], [0.0, 7.02, 21.94], [-0.0, 4.67, 22.72], [0.0, 4.69, 25.14], [-2.01, 5.86, 26.42], [-0.59, 0.58, 49.49], [-1.45, 4.09, 49.49], [-9.38, 4.09, 48.13], [-10.91, 0.58, 48.13], [-7.82, 0.58, 48.3], [-0.31, 4.09, 48.3], [-8.95, 6.31, 48.35], [-11.34, 5.39, 48.35], [-8.95, 1.87, 48.34], [-11.34, 2.8, 48.34], [-1.3, 4.1, 46.89], [-0.74, 0.57, 46.89], [-9.82, 4.1, 45.93], [-10.46, 0.58, 45.93], [-0.29, 0.58, 44.63], [-7.84, 4.09, 44.63], [-10.89, 4.09, 44.6], [-9.4, 0.58, 44.6], [-11.96, 2.79, 44.61], [-8.33, 1.89, 44.61], [-11.96, 5.4, 44.6], [-8.33, 6.3, 44.6], [-10.44, 0.59, 43.28], [-9.85, 4.09, 43.27], [-0.73, 0.58, 42.36], [-1.32, 4.09, 42.35], [-9.4, 4.09, 41.01], [-10.89, 0.58, 41.01], [-7.84, 0.58, 41.01], [-0.28, 4.09, 41.01], [-8.91, 6.28, 41.01], [-11.38, 5.41, 41.02], [-8.91, 1.9, 41.01], [-11.39, 2.77, 41.01], [-1.32, 4.1, 39.67], [-0.73, 0.58, 39.67], [-9.85, 4.1, 38.75], [-10.44, 0.58, 38.75], [-0.28, 0.58, 37.41], [-7.85, 4.09, 37.41], [-10.88, 4.09, 37.41], [-9.41, 0.58, 37.41], [-11.95, 2.77, 37.41], [-8.34, 1.9, 37.41], [-11.95, 5.41, 37.4], [-8.34, 6.28, 37.4], [-10.44, 0.59, 36.07], [-9.85, 4.09, 36.06], [-0.73, 0.58, 35.15], [-1.32, 4.09, 35.15], [-9.41, 4.09, 33.8], [-10.88, 0.58, 33.8], [-7.85, 0.58, 33.81], [-0.28, 4.1, 33.81], [-8.92, 6.29, 33.84], [-11.37, 5.41, 33.84], [-8.92, 1.88, 33.79], [-11.37, 2.79, 33.79], [-1.35, 4.13, 32.49], [-0.7, 0.62, 32.49], [-9.86, 4.25, 31.54], [-10.43, 0.42, 31.54], [-0.26, 0.56, 30.28], [-7.87, 4.11, 30.28], [-10.87, 4.08, 30.16], [-9.42, 0.58, 30.17], [-11.98, 2.78, 30.31], [-8.31, 1.89, 30.31], [-12.01, 5.37, 29.92], [-8.28, 6.32, 29.92], [-10.55, 0.73, 28.96], [-9.74, 3.94, 28.95], [-6.67, 0.58, 49.49], [-7.53, 4.09, 49.49], [-3.3, 4.09, 48.13], [-4.82, 0.58, 48.13], [-1.74, 0.58, 48.3], [-6.39, 4.09, 48.3], [-2.87, 6.31, 48.35], [-5.26, 5.39, 48.35], [-2.87, 1.87, 48.34], [-5.26, 2.8, 48.34], [-7.38, 4.1, 46.89], [-6.82, 0.57, 46.89], [-3.74, 4.1, 45.93], [-4.38, 0.58, 45.93], [-6.37, 0.58, 44.63], [-1.76, 4.09, 44.63], [-4.81, 4.09, 44.6], [-3.32, 0.58, 44.6], [-5.88, 2.79, 44.61], [-2.25, 1.89, 44.61], [-5.88, 5.4, 44.6], [-2.25, 6.3, 44.6], [-4.36, 0.59, 43.28], [-3.77, 4.09, 43.27], [-6.81, 0.58, 42.36], [-7.4, 4.09, 42.35], [-3.32, 4.09, 41.01], [-4.81, 0.58, 41.01], [-1.76, 0.58, 41.01], [-6.36, 4.09, 41.01], [-2.83, 6.28, 41.01], [-5.3, 5.41, 41.02], [-2.83, 1.9, 41.01], [-5.3, 2.77, 41.01], [-7.4, 4.1, 39.67], [-6.81, 0.58, 39.67], [-3.77, 4.1, 38.75], [-4.36, 0.58, 38.75], [-6.36, 0.58, 37.41], [-1.77, 4.09, 37.41], [-4.8, 4.09, 37.41], [-3.32, 0.58, 37.41], [-5.87, 2.77, 37.41], [-2.26, 1.9, 37.41], [-5.87, 5.41, 37.4], [-2.26, 6.28, 37.4], [-4.36, 0.59, 36.07], [-3.77, 4.09, 36.06], [-6.81, 0.58, 35.15], [-7.4, 4.09, 35.15], [-3.33, 4.09, 33.8], [-4.8, 0.58, 33.8], [-1.77, 0.59, 33.81], [-6.36, 4.09, 33.81], [-2.84, 6.3, 33.79], [-5.29, 5.4, 33.79], [-2.84, 1.9, 33.84], [-5.29, 2.78, 33.84], [-7.43, 4.06, 32.49], [-6.78, 0.54, 32.49], [-3.78, 3.93, 31.54], [-4.35, 0.74, 31.54], [-6.34, 0.6, 30.28], [-1.79, 4.07, 30.28], [-4.79, 4.09, 30.17], [-3.34, 0.57, 30.16], [-5.93, 2.81, 29.92], [-2.2, 1.86, 29.92], [-5.9, 5.4, 30.31], [-2.23, 6.29, 30.31], [-4.47, 0.43, 28.95], [-3.66, 4.24, 28.96]], "largest_force_eV_per_A": 0.042}, "notes_on_the_results": {"warnings": ["In the slab of YVO₄, the elements' potentials have shifted from the bulk's by amounts that differ by 0.31 eV, and their mean places its edges.", "In r²SCAN's narrower gaps the two crystals' bands overlap, so charge that passes between them may make the offsets too small."]}, "run_times": ["structure search with the learned potential PET-MAD and D3 (216 atoms): 590 s on 16 vCPUs (AMD EPYC).", "r²SCAN+rVV10 potentials and edges of a bulk crystal in our DFT code, 2 runs (6 to 12 atoms): 5 to 9 s each on 16 vCPUs (AMD EPYC).", "HSE06 band edges of a bulk crystal in our DFT code, 2 runs (6 to 12 atoms): 15 to 21 s each on 16 vCPUs (AMD EPYC, Intel Xeon).", "r²SCAN+rVV10 relaxation of a slab in our DFT code, 3 runs (72 to 216 atoms): 46 to 748 s each on 16 vCPUs (AMD EPYC).", "r²SCAN+rVV10 single point of a slab in our DFT code, 3 runs (72 to 216 atoms): 47 to 471 s each on 16 vCPUs (AMD EPYC, Intel Xeon)."]}